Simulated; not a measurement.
{"formula": "Sc7As3", "space_group": "P6_3mc", "property": "magnetic ground state among collinear orders", "method": {"name": "r²SCAN", "program": "dft", "known_error": "On metals with no moment on V to Ni or in an f shell in our tests, it told rightly whether a magnet has a net moment or is an antiferromagnet in 4 of 7, gave moments to 7 of 18 that have no magnetic order, and made weak magnets' moments several times too large. Its competing phases and elements may have used any of our builds. Put on one zero, their energies agreed within 0.13 meV per atom in nine of ten, but about one magnetic run in fifty ended in another state."}, "notes": ["The moments are spins alone, and a site's is that within a sphere whose radius is about 0.4 of its atom's shortest bond.", "A label such as Sc1 counts that element's sites, in the structure's order."], "caution": "Some of these results are doubtful; see the notes after them.", "structure": {"cell": {"a": 9.162, "c": 5.772}, "sites": [["Sc", "2b", "1/3", "2/3", 0], ["Sc", "6c", 0.1242, 0.8758, 0.161], ["Sc", "6c", 0.4665, 0.5335, 0.4151], ["As", "6c", 0.1923, 0.8077, 0.7116]], "relaxed_in": "r²SCAN", "starting_structure": "a guess, made by putting other elements into another crystal's structure, and relaxing or resizing it with learned potentials"}, "values": {"magnetic_order": "ferromagnetic", "kind_of_order_is_decided_in_this_method": false, "net_moment_μB_per_formula_unit": 1.14, "magnetisation_T": 0.063, "site_moments_μB": {"Sc1": 0.12, "Sc3": 0.17}, "spin_polarisation_at_fermi_level_percent": -29, "list_of_orders": [{"order": "parallel spins", "energy_meV_per_magnetic_atom": 0}, {"order": "spins opposed in half of the Sc3–Sc3 pairs at 3.08 Å (0.2 μB on only 5/12 of the Sc)", "energy_meV_per_magnetic_atom": 2.8}, {"order": "no moments", "energy_meV_per_magnetic_atom": 24}]}, "ground_state": {"method": "r²SCAN", "program": "dft", "energy_above_hull_meV_per_atom": 0}, "notes_on_the_results": {"notes": ["By their coarse meshes of k-points, the list's energies can be several meV off.", "The polarisation is averaged over about 0.1 eV, and is negative since it favours the minority spin.", "The magnetic order is undecided, since the lowest states are too close to rank with confidence. One of them has opposed spins and no net moment, and the values are for another. DFT often gives a metal weak moments that the real one lacks, so this one's may not be real.", "No state is clearly lower than this one, of those found from 11 collinear starts. The list's distances and energies, per magnetic atom, are from rougher runs with fewer k-points, on the structure relaxed from parallel spins. With the full k-points, and relaxed only where that promised a gain, the best other state lies 2.8 meV per magnetic atom higher. One rougher run, whose opposed spins are slight within the atomic spheres, ended 2.8 meV per magnetic atom above parallel spins, and isn't counted among the other states. The atoms that count as magnetic here are 4/7 of the Sc."]}}